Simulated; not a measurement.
{"material": "Fddd RuAl₂(101) on Pbcm TlF(100)", "family": "junctions of semiconductors and insulators", "design": {"substrate": "TlF", "film": "RuAl2", "fit": 1}, "method": "One abrupt interface between two stoichiometric slabs in vacuum, at 0 K, with the film strained to the substrate. Indices are on the axes of each space group's standard setting. Each crystal was relaxed beforehand in r²SCAN+rVV10 in VASP. The learned potential PET-MAD ranked its faces and endings, and with D3 chose the arrangement, and but for magnetic metals and some other magnets set the film's thinning and inner displacements and each slab's far face, which DFT holds as they are. r²SCAN+rVV10 in our DFT code (PAW, 480 eV, dipole correction) relaxed up to 6 Å on each side of the interface, and the same atoms of each slab alone, for up to three pairs of endings. The values are those of the pair with the highest work of separation less the cost of its two cuts, which is the potential's less what the bare slabs gain in DFT. Band edges are those of the unstrained bulk crystals in HSE06, plus any spin–orbit shift from r²SCAN in VASP, lined up by the atoms' potentials in each slab's middle, and followed to the interface along any field there.", "check_against_measurements": {"summary": "The valence offsets were compared with published measurements on 103 pairs, whatever face was measured, and the conduction offsets on 40, many of them derived from measured gaps. They were 0.91 and 0.93 eV off (root mean square). Half of the valence offsets were within 0.38 eV, but 19 missed by over 1 eV, and the worst by 3.9 eV. Sorted afterwards, those with a face that is said to be made neutral by a partly filled plane, or with a warning of a field, did no better than predicting no change, and those with a gap of over 6 eV were about 1.2 eV off. The work and the dipole are unchecked. About a fifth of the library was added after this comparison: most of its magnets, ordered alloys and semimetals, every crystal of over 24 atoms, and those with Pr, Nd or a noble gas.", "properties": {"valence offset": {"bar": "missed, with a mean error in a change of 0.92 eV, against a bar of 0.35 and 1.76 for predicting no change", "least_change_taken_as_resolved": "0.95 eV"}, "conduction offset": {"bar": "missed, with a mean error in a change of 0.70 eV, against a bar of 0.35 and 1.42 for predicting no change", "least_change_taken_as_resolved": "0.95 eV"}}}, "warnings": ["Nothing tests how far the two crystals would react in time, or whether this interface could be grown. Other faces, endings or oxygen contents can give very different values."], "caution": "Some of these results are doubtful; see the notes after them.", "substrate": {"formula": "TlF", "space_group": "Pbcm", "lattice_lengths_A": [6.046, 5.356, 5.044], "face": "(100)", "cells_in_the_ending": 1, "outer_planes_before_relaxing": "Tl₂, F₂ at 0.8 Å, F₂ at 2.4 Å", "on_the_relaxed_bare_face": "each element's outermost atom lies at a depth of 0.0 Å for Tl and 0.8 Å for F", "hse06_gap_eV": 3.49, "r2scan_rvv10_gap_without_spin_orbit_coupling_eV": 3.12, "spin_orbit_coupling_included": true, "bare_ionisation_energy_eV": 6.1, "bare_electron_affinity_eV": 2.6}, "film": {"formula": "RuAl2", "space_group": "Fddd", "lattice_lengths_A": [4.699, 7.963, 8.772], "face": "(101)", "cells_in_the_ending": 1, "outer_planes_before_relaxing": "Ru₂Al₄, Ru₂Al₄ at 2.1 Å", "on_the_relaxed_bare_face": "each element's outermost atom lies at a depth of 0.0 Å for Al and 0.3 Å for Ru", "note": "The lattice lengths are the unstrained crystal's, and the bare levels the strained film's.", "hse06_gap_eV": 0.59, "r2scan_rvv10_gap_without_spin_orbit_coupling_eV": 0.18, "spin_orbit_coupling_included": true, "bare_ionisation_energy_eV": 4.61, "bare_electron_affinity_eV": 4.02}, "fit": "2 cells of RuAl₂(101) on 3 of TlF(100), with [10-1] along [001], in 81.0 Å² and 204 atoms; the film is strained by +1.4% and +0.9% in the plane and −0.4% along its normal", "values": {"valence_offset_eV": 2.75, "conduction_offset_eV": -0.15, "work_of_separation_J_per_m2": 0.55, "shortest_distance_across_A": 2.74, "interface_dipole_eV": 1.27, "alignment": "between types I and II, as the two conduction edges are nearly level"}, "standard_errors": {}, "definitions": {"valence_offset_eV": "The film's valence edge less the substrate's.", "conduction_offset_eV": "The film's conduction edge less the substrate's.", "work_of_separation_J_per_m2": "The energy to part the interface into two relaxed slabs, with the film still strained.", "shortest_distance_across_A": "The shortest distance between an atom of the substrate and one of the film.", "interface_dipole_eV": "How far joining raises the film's levels against the substrate's, from where a common vacuum level puts them."}, "search": ["the learned potential PET-MAD, with D3's dispersion, relaxed 32 placings, and has a work of separation of 0.64 J/m² for this one", "TlF ends, before relaxing and in one cell of its face, in Tl₂, F₂ at 0.8 Å, F₂ at 2.4 Å", "RuAl₂ ends, before relaxing and in one cell of its face, in Ru₂Al₄, Ru₂Al₄ at 2.1 Å"], "other_endings": [], "bonding": "shortest distance across 2.74 Å (Ru–Tl, the film's atom first); contacts within 1.17 times their covalent radii and 0.7 Å of both atoms' shortest: Ru–Tl 4.9 per nm² at 2.74–2.79 Å, Al–Tl 2.5 per nm² at 3.02 Å", "structure": {"cell_A": [[5.044, 0.0, 0.0], [0.0, 16.067, 0.0], [0.0, 0.0, 53.76]], "symbols": "Tl Tl F F F F Tl Tl Tl Tl F F F F Tl Tl Tl Tl F F F F Tl Tl Tl Tl F F F F Tl Tl Tl Tl F F F F Tl Tl Tl Tl F F F F Tl Tl Tl Tl F F F F Tl Tl Tl Tl F F F F Tl Tl Tl Tl F F F F Tl Tl Ru Ru Al Al Al Al Ru Ru Al Al Al Al Ru Ru Al Al Al Al Ru Ru Al Al Al Al Ru Ru Al Al Al Al Ru Ru Al Al Al Al Ru Ru Al Al Al Al Ru Ru Al Al Al Al Ru Ru Al Al Al Al Ru Ru Al Al Al Al Ru Ru Al Al Al Al Ru Ru Al Al Al Al Ru Ru Al Al Al Al Ru Ru Al Al Al Al Ru Ru Al Al Al Al Ru Ru Al Al Al Al Ru Ru Al Al Al Al Ru Ru Al Al Al Al Ru Ru Al Al Al Al Ru Ru Al Al Al Al Ru Ru Al Al Al Al Ru Ru Al Al Al Al", "substrate_atoms": 72, "positions_from_the_learned_potential_A": [[1.26, 2.63, 7.43], [3.78, 0.07, 7.43], [1.27, 5.04, 8.19], [3.79, 3.02, 8.19], [3.78, 0.34, 9.85], [1.26, 2.35, 9.86], [3.78, 2.74, 10.61], [1.26, 5.29, 10.61], [1.26, 2.61, 13.53], [3.78, 0.07, 13.53], [1.26, 5.02, 14.28], [3.78, 3.01, 14.28], [3.78, 0.34, 15.95], [1.26, 2.34, 15.95], [3.78, 2.75, 16.7], [1.26, 5.29, 16.7], [1.24, 2.67, 19.44], [3.76, 0.04, 19.42], [1.25, 5.09, 20.53], [3.76, 2.94, 20.16], [3.77, 0.31, 21.83], [1.24, 2.4, 21.84], [3.74, 2.64, 22.65], [1.21, 4.85, 22.95], [1.26, 7.98, 7.43], [3.78, 5.42, 7.43], [1.27, 10.39, 8.19], [3.79, 8.37, 8.19], [3.78, 5.69, 9.85], [1.26, 7.7, 9.86], [3.78, 8.1, 10.61], [1.26, 10.65, 10.61], [1.26, 7.96, 13.53], [3.78, 5.43, 13.53], [1.26, 10.37, 14.28], [3.78, 8.37, 14.28], [3.78, 5.69, 15.95], [1.26, 7.7, 15.95], [3.78, 8.1, 16.7], [1.26, 10.64, 16.7], [1.2, 7.98, 20.24], [3.75, 5.38, 19.61], [1.2, 10.48, 21.09], [3.72, 8.32, 21.09], [3.77, 5.32, 22.0], [1.18, 7.4, 22.6], [3.72, 7.39, 23.18], [1.2, 11.4, 23.18], [1.26, 13.34, 7.43], [3.78, 10.78, 7.43], [1.27, 15.75, 8.19], [3.79, 13.73, 8.19], [3.78, 11.05, 9.85], [1.26, 13.06, 9.86], [3.78, 13.45, 10.61], [1.26, 16.0, 10.61], [1.26, 13.32, 13.53], [3.78, 10.78, 13.53], [1.26, 15.73, 14.28], [3.78, 13.73, 14.28], [3.78, 11.05, 15.95], [1.26, 13.05, 15.95], [3.78, 13.46, 16.7], [1.26, 16.0, 16.7], [1.23, 13.4, 19.61], [3.73, 10.81, 20.23], [1.24, 15.85, 20.15], [3.76, 13.71, 20.53], [3.71, 11.39, 22.59], [1.23, 13.47, 21.99], [3.73, 13.93, 22.95], [1.22, 0.07, 22.64], [2.35, 12.43, 46.02], [4.87, 14.4, 46.02], [2.32, 15.0, 46.33], [4.85, 11.84, 46.33], [2.44, 1.9, 46.21], [4.97, 0.84, 46.21], [1.26, 0.38, 44.1], [3.79, 2.36, 44.09], [1.22, 11.07, 44.17], [3.74, 15.76, 44.18], [1.29, 13.79, 44.12], [3.81, 13.04, 44.12], [0.14, 12.41, 42.04], [2.66, 14.42, 42.04], [0.13, 15.06, 42.08], [2.65, 11.78, 42.08], [0.17, 1.72, 42.08], [2.69, 1.01, 42.08], [4.06, 0.36, 40.01], [1.54, 2.38, 40.01], [4.06, 11.03, 40.01], [1.54, 15.81, 40.01], [4.06, 13.78, 40.01], [1.54, 13.06, 40.01], [2.93, 12.41, 37.95], [0.41, 14.43, 37.95], [2.93, 15.04, 37.95], [0.41, 11.79, 37.95], [2.93, 1.73, 37.95], [0.41, 1.01, 37.95], [1.81, 0.36, 35.89], [4.33, 2.38, 35.88], [1.81, 11.03, 35.88], [4.33, 15.81, 35.88], [1.81, 13.78, 35.88], [4.33, 13.06, 35.88], [0.68, 12.41, 33.82], [3.2, 14.43, 33.82], [0.68, 15.04, 33.82], [3.21, 11.79, 33.82], [0.68, 1.73, 33.82], [3.21, 1.01, 33.82], [4.6, 0.36, 31.76], [2.08, 2.38, 31.75], [4.6, 11.03, 31.76], [2.08, 15.81, 31.76], [4.6, 13.78, 31.76], [2.08, 13.06, 31.76], [3.47, 12.41, 29.73], [0.95, 14.43, 29.71], [3.48, 15.06, 29.67], [0.95, 11.8, 29.7], [3.45, 1.73, 29.67], [0.93, 1.01, 29.68], [2.35, 0.36, 27.64], [4.87, 2.37, 27.64], [2.37, 11.06, 27.64], [4.89, 15.78, 27.56], [2.32, 13.77, 27.64], [4.84, 13.06, 27.65], [1.25, 12.36, 25.72], [3.76, 14.36, 25.64], [1.26, 14.95, 25.46], [3.8, 11.76, 25.52], [1.14, 1.9, 25.52], [3.66, 0.82, 25.52], [2.35, 4.39, 46.02], [4.87, 6.37, 46.02], [2.32, 6.97, 46.33], [4.85, 3.8, 46.33], [2.44, 9.93, 46.21], [4.97, 8.87, 46.21], [1.26, 8.41, 44.1], [3.79, 10.39, 44.09], [1.22, 3.04, 44.17], [3.74, 7.73, 44.18], [1.29, 5.76, 44.12], [3.81, 5.01, 44.12], [0.14, 4.38, 42.04], [2.66, 6.39, 42.04], [0.13, 7.03, 42.08], [2.65, 3.74, 42.08], [0.17, 9.75, 42.08], [2.69, 9.05, 42.08], [4.06, 8.39, 40.01], [1.54, 10.41, 40.01], [4.06, 2.99, 40.01], [1.54, 7.78, 40.01], [4.06, 5.74, 40.01], [1.54, 5.03, 40.01], [2.93, 4.38, 37.95], [0.41, 6.39, 37.95], [2.93, 7.01, 37.95], [0.41, 3.76, 37.95], [2.93, 9.76, 37.95], [0.41, 9.04, 37.95], [1.81, 8.39, 35.89], [4.33, 10.41, 35.88], [1.81, 2.99, 35.88], [4.33, 7.78, 35.88], [1.81, 5.74, 35.88], [4.33, 5.03, 35.88], [0.68, 4.38, 33.82], [3.2, 6.39, 33.82], [0.68, 7.01, 33.82], [3.21, 3.76, 33.82], [0.68, 9.76, 33.82], [3.21, 9.04, 33.82], [4.6, 8.39, 31.76], [2.08, 10.41, 31.75], [4.6, 2.99, 31.76], [2.08, 7.78, 31.76], [4.6, 5.74, 31.76], [2.08, 5.03, 31.76], [3.47, 4.37, 29.71], [0.95, 6.39, 29.72], [3.48, 7.0, 29.7], [0.96, 3.74, 29.67], [3.45, 9.74, 29.71], [0.93, 9.06, 29.72], [2.35, 8.4, 27.71], [4.87, 10.39, 27.71], [2.37, 3.02, 27.56], [4.9, 7.74, 27.64], [2.32, 5.74, 27.65], [4.84, 5.03, 27.64], [1.24, 4.43, 25.64], [3.77, 6.43, 25.72], [1.27, 7.04, 25.52], [3.78, 3.85, 25.46], [1.17, 9.83, 25.67], [3.69, 8.97, 25.67]], "relaxed_positions_A": [[1.26, 2.63, 7.43], [3.78, 0.07, 7.43], [1.27, 5.04, 8.19], [3.79, 3.02, 8.19], [3.78, 0.34, 9.85], [1.26, 2.35, 9.86], [3.78, 2.74, 10.61], [1.26, 5.29, 10.61], [1.26, 2.61, 13.53], [3.78, 0.07, 13.53], [1.26, 5.02, 14.28], [3.78, 3.01, 14.28], [3.78, 0.34, 15.95], [1.26, 2.34, 15.95], [3.78, 2.75, 16.7], [1.26, 5.29, 16.7], [1.24, 2.68, 19.37], [3.77, 0.03, 19.37], [1.25, 5.03, 20.47], [3.76, 2.96, 20.07], [3.76, 0.33, 21.72], [1.24, 2.39, 21.73], [3.75, 2.63, 22.58], [1.23, 4.79, 22.94], [1.26, 7.98, 7.43], [3.78, 5.42, 7.43], [1.27, 10.39, 8.19], [3.79, 8.37, 8.19], [3.78, 5.69, 9.85], [1.26, 7.7, 9.86], [3.78, 8.1, 10.61], [1.26, 10.65, 10.61], [1.26, 7.96, 13.53], [3.78, 5.43, 13.53], [1.26, 10.37, 14.28], [3.78, 8.37, 14.28], [3.78, 5.69, 15.95], [1.26, 7.7, 15.95], [3.78, 8.1, 16.7], [1.26, 10.64, 16.7], [1.22, 8.0, 20.18], [3.76, 5.39, 19.59], [1.21, 10.48, 21.09], [3.73, 8.31, 21.09], [3.79, 5.29, 21.95], [1.2, 7.3, 22.46], [3.75, 7.33, 23.18], [1.23, 11.46, 23.18], [1.26, 13.34, 7.43], [3.78, 10.78, 7.43], [1.27, 15.75, 8.19], [3.79, 13.73, 8.19], [3.78, 11.05, 9.85], [1.26, 13.06, 9.86], [3.78, 13.45, 10.61], [1.26, 16.0, 10.61], [1.26, 13.32, 13.53], [3.78, 10.78, 13.53], [1.26, 15.73, 14.28], [3.78, 13.73, 14.28], [3.78, 11.05, 15.95], [1.26, 13.05, 15.95], [3.78, 13.46, 16.7], [1.26, 16.0, 16.7], [1.24, 13.39, 19.59], [3.74, 10.78, 20.18], [1.24, 15.83, 20.07], [3.77, 13.75, 20.47], [3.72, 11.48, 22.46], [1.26, 13.49, 21.95], [3.75, 13.99, 22.94], [1.23, 0.09, 22.58], [2.32, 12.42, 46.07], [4.84, 14.4, 46.07], [2.29, 15.0, 46.38], [4.82, 11.83, 46.38], [2.41, 1.89, 46.26], [4.93, 0.83, 46.26], [1.23, 0.37, 44.15], [3.76, 2.35, 44.14], [1.19, 11.07, 44.23], [3.71, 15.76, 44.23], [1.26, 13.79, 44.17], [3.78, 13.04, 44.17], [0.1, 12.41, 42.1], [2.63, 14.42, 42.09], [0.1, 15.05, 42.13], [2.62, 11.77, 42.13], [0.14, 1.72, 42.13], [2.66, 1.01, 42.13], [4.03, 0.36, 40.06], [1.5, 2.37, 40.06], [4.02, 11.02, 40.06], [1.51, 15.8, 40.06], [4.03, 13.77, 40.06], [1.5, 13.06, 40.06], [2.9, 12.41, 38.0], [0.38, 14.42, 38.0], [2.9, 15.04, 38.0], [0.38, 11.79, 38.0], [2.9, 1.72, 38.0], [0.38, 1.01, 38.0], [1.78, 0.36, 35.94], [4.3, 2.37, 35.93], [1.78, 11.02, 35.93], [4.3, 15.8, 35.94], [1.78, 13.77, 35.93], [4.3, 13.06, 35.93], [0.65, 12.41, 33.87], [3.17, 14.42, 33.87], [0.65, 15.04, 33.87], [3.17, 11.79, 33.87], [0.65, 1.72, 33.87], [3.17, 1.01, 33.87], [4.57, 0.36, 31.81], [2.05, 2.37, 31.81], [4.57, 11.02, 31.81], [2.05, 15.8, 31.81], [4.57, 13.77, 31.81], [2.05, 13.06, 31.81], [3.45, 12.41, 29.76], [0.93, 14.43, 29.74], [3.46, 15.06, 29.74], [0.94, 11.78, 29.76], [3.43, 1.73, 29.73], [0.91, 0.99, 29.73], [2.33, 0.36, 27.67], [4.85, 2.36, 27.67], [2.37, 11.03, 27.69], [4.88, 15.78, 27.62], [2.35, 13.75, 27.7], [4.87, 13.06, 27.71], [1.28, 12.35, 25.78], [3.8, 14.37, 25.71], [1.29, 14.93, 25.56], [3.82, 11.78, 25.61], [1.13, 1.91, 25.57], [3.65, 0.82, 25.57], [2.32, 4.39, 46.07], [4.84, 6.36, 46.07], [2.29, 6.96, 46.38], [4.82, 3.8, 46.38], [2.41, 9.93, 46.26], [4.93, 8.86, 46.26], [1.23, 8.4, 44.15], [3.76, 10.38, 44.14], [1.19, 3.03, 44.23], [3.71, 7.73, 44.23], [1.26, 5.75, 44.17], [3.78, 5.0, 44.17], [0.1, 4.37, 42.1], [2.63, 6.38, 42.09], [0.1, 7.02, 42.13], [2.62, 3.74, 42.13], [0.14, 9.75, 42.13], [2.66, 9.04, 42.13], [4.03, 8.39, 40.06], [1.5, 10.4, 40.06], [4.02, 2.99, 40.06], [1.51, 7.77, 40.06], [4.03, 5.74, 40.06], [1.5, 5.02, 40.06], [2.9, 4.37, 38.0], [0.38, 6.39, 38.0], [2.9, 7.01, 38.0], [0.38, 3.75, 38.0], [2.9, 9.75, 38.0], [0.38, 9.04, 38.0], [1.78, 8.39, 35.94], [4.3, 10.4, 35.93], [1.78, 2.99, 35.93], [4.3, 7.77, 35.94], [1.78, 5.74, 35.93], [4.3, 5.02, 35.93], [0.65, 4.37, 33.87], [3.17, 6.39, 33.87], [0.65, 7.01, 33.87], [3.17, 3.75, 33.87], [0.65, 9.75, 33.87], [3.17, 9.04, 33.87], [4.57, 8.39, 31.81], [2.05, 10.4, 31.81], [4.57, 2.99, 31.81], [2.05, 7.77, 31.81], [4.57, 5.74, 31.81], [2.05, 5.02, 31.81], [3.45, 4.37, 29.74], [0.93, 6.38, 29.76], [3.46, 7.01, 29.76], [0.94, 3.73, 29.74], [3.43, 9.75, 29.78], [0.9, 9.05, 29.78], [2.34, 8.4, 27.76], [4.86, 10.39, 27.76], [2.36, 3.01, 27.62], [4.89, 7.76, 27.69], [2.35, 5.73, 27.71], [4.87, 5.05, 27.7], [1.28, 4.42, 25.71], [3.8, 6.45, 25.78], [1.3, 7.01, 25.61], [3.81, 3.86, 25.56], [1.13, 9.82, 25.72], [3.65, 8.97, 25.72]], "largest_force_eV_per_A": 0.062}, "notes_on_the_results": {"warnings": ["The slab of RuAl₂ carries a field, by which its levels are put 0.13 eV lower at the interface than in its middle. The values are less sure for that.", "Alone, the slab of RuAl₂ has states deep in its gap, as a face that isn't fully reconstructed does. Its bare levels, the dipole and the work may therefore be far from a real surface's, and so may the line-up where the crystals hardly bond.", "The joined cell has next to no gap in r²SCAN, so the offsets depend on how the states there are filled."]}, "run_times": ["structure search with the learned potential PET-MAD and D3 (204 atoms): 501 s on 16 vCPUs (AMD EPYC).", "r²SCAN+rVV10 potentials and edges of a bulk crystal in our DFT code, 2 runs (6 to 8 atoms): 4 to 6 s each on 16 vCPUs (AMD EPYC).", "HSE06 band edges of a bulk crystal in our DFT code, 2 runs (6 to 8 atoms): 8 to 12 s each on 16 vCPUs (AMD EPYC, Intel Xeon).", "r²SCAN+rVV10 relaxation of a slab in our DFT code, 3 runs (72 to 204 atoms): 91 to 1,154 s each on 16 vCPUs (AMD EPYC, Intel Xeon).", "r²SCAN+rVV10 single point of a slab in our DFT code, 3 runs (72 to 204 atoms): 17 to 289 s each on 16 vCPUs (AMD EPYC, Intel Xeon)."]}